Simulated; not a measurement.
{"film": "amorphous In–Zn oxide (In:Zn = 1:3)", "defect": "one added O", "series": "Added O atoms in amorphous In–Zn oxide (In:Zn = 1:3), from site to site", "method": "Plane-wave PAW DFT in our DFT code, at the one k-point (¼, ¼, ¼) and at the film's own fixed lattice. r²SCAN found the structures, with the middle of a smooth cutoff at 330 eV in the searches and then at 540 eV. HSE06, DD-PBE0 and HISS are single points at those structures, at 510 eV. DD-PBE0 has 1/ε∞ = 0.252 of exact exchange, by the film's calculated ε∞, and HISS is a double range-separated hybrid. An even number of electrons was relaxed without spin, and then tested for a lower magnetic state in r²SCAN, but in the hybrids only at a peroxide's saddles with a narrow gap. \"HSE06, relaxed\" is no single point, but has each structure converged again in HSE06. At each charge DFT relaxed starting structures about the site. Where a first round of those gave a form of the wanted sort, with an even number of electrons, a learned potential proposed more. The lowest form of that sort was taken, which needn't be the lowest in the cell. Where hops were searched, it then settled, step by step, into any lower minimum that it reaches with its charge kept, either over less than 0.2 eV or, if that minimum is no hop away, by a way no higher than its lowest hop. The film wasn't annealed about it. At −2 the added O is an oxide ion like the rest, and is taken to be the one that is left over when all O are matched to the perfect film's sites by the least movement. At 0 two O are bonded, as a peroxide. The first starts lay within about 3.5 Å of the chosen O, and were followed wherever they relaxed to. The charge −1, which has one hole within 4.2 Å of the added O, was searched from their forms. A single hole counts as trapped if two atoms have at least 0.45 of its spin in r²SCAN, by Hirshfeld's moments. r²SCAN tends to spread a hole, and to distort the film too little about it. It may find none where a hybrid would, and the hybrids' single points may bind one too weakly. That, or a missed form, would make the correlation energy U too low. So a hole was also relaxed in HSE06 directly, with the metals pushed back from one O near the defect, and the spin set there. It began from r²SCAN's lowest minimum, or from the form with no hole, and r²SCAN's starts may include its result. In \"HSE06, relaxed\", levels and comparisons between sites take the lower of the two forms, unless that hole went over 4.2 Å away. Where it's over 0.1 eV the lower, those comparisons leave out the other methods' values that involve this charge, as a film's means always do. They leave out those values in every method where HSE06's hole didn't stay at the defect, and r²SCAN's lies over 0.2 eV above one that spread or went elsewhere. A hop moves the defect by over 1.5 Å, or changes which anions are bonded to each other. It keeps its charge all the way, and in r²SCAN has a barrier back of at least 0.15 eV. Ways on which the charge leaves for a band weren't aimed at, and don't count. An oxide ion often moves by pushing on the next, so any O within 3 Å of it may make that move. But where the spare's own place moves no more than 1.5 Å, it's called a rearrangement, and isn't ranked among the ion's hops. A peroxide's paths were searched without spin, so a lower one on which its two holes part would be missed. A hop's barrier is r²SCAN's highest saddle over the start, with no zero-point energy or correction for images. Where it has several, those within 0.1 eV of that one were tested too, and some lower ones, as where its prefactor is large. So was every saddle at which a peroxide's bond is over 1.6 Å long, or shared with a third O, as the hybrids raise those. Its rate adds the waiting time over any of them that lengthens the wait by a quarter or more in some method. An untested one may still be the slowest. A rate is along that one way, and counts no time in any minimum but the start. A hop's end may fall further. A single hop may be undone, so these aren't the activation energies of diffusion. Climbing-image nudged elastic bands (NEBs) ran towards the likeliest neighbouring minima. A saddle was sought at each hump, and any that converged was relaxed down both sides, until saddles, or NEBs with no hump, joined the two ends, or a few rounds had run. The lowest hops found are given, with each sort of end in turn. Rates are from harmonic transition-state theory with quantum modes and no thermal expansion, times Skodje and Truhlar's tunnelling factor for a parabolic barrier. A prefactor is one saddle's rate divided by exp(−barrier/kT), so it includes the zero-point energy, which the barrier leaves out. Every method's rate has r²SCAN's prefactor, in which any other mode within 15 cm⁻¹ of zero counts as 15. The modes are the whole cell's, at the lower cutoff. Structures and charges are r²SCAN's. A way that was still unjoined after a few rounds of NEBs was dropped, unless those put it under every joined hop, in which case more were run. In, Ga and Zn count as bonded to O, F or N within 2.65, 2.35 and 2.5 Å, and to Cl within 0.35 more. Two anions are bonded within 2.1 Å, or 2.3 with Cl. A metal's count of O leaves out an added O₂. Its bond to O is broken or made if it passes that length by 0.15 Å on both sides.", "film's_making": "The film is modelled by 7 cubic, periodic and stoichiometric cells of 153 atoms, with no surface and no hydrogen of their own. A learned potential cooled each from a melt, at 30 K/ps from 1,900 to 700 K, at no pressure. Most compositions were cooled more slowly, but those like this one then tend to crystallise. 3 more of this film's cells were dropped for beginning to crystallise. r²SCAN relaxed the cells to zero pressure, though a cube keeps a shear stress of about 1 GPa, and aged them: it put a vacancy (neutral, and +2) or a proton at each O, or a hydride beside each metal atom, relaxed, undid that and relaxed again, and kept any form that was over 0.04 eV lower with no O–O or metal–metal bond. A wider search can still find lower ones. A sputtered or ALD film isn't made so, and its structure may differ.", "known_errors": "At 14 sites of seven such defects in two compositions, r²SCAN's search was repeated with about twice the starts and paths. Two, of F and Cl in an O's place, found lower starts and hadn't ended. Of the others' 14 lowest barriers, eight stayed within 0.05 eV, and six fell, by 3 to 23%, so a lower hop is often missed. Converged again in cells four times as large, in r²SCAN at the lower cutoff, 13 barriers moved by 0.06 eV (root mean square; 4% of their mean), and one of them by about 20%. Another, which moves 26 atoms, didn't converge there. At the same structures, 94 r²SCAN barriers, none of them O₂'s, differed in VASP by 0.05 eV (root mean square; 4% of their mean), and the oxide ion's by 9%. Against the RPA at the same structures, 131 barriers of F, Cl, N₂ and the oxide ion differed by 8% in r²SCAN, 4% in HSE06, 5% in DD-PBE0 and 14% in HISS (root mean squares, over their mean of 1.3 eV). But 31 of a peroxide were on average 5% under the RPA's in r²SCAN, and 28% over it in HSE06, 33% in DD-PBE0 and 55% in HISS. These defects' prefactors weren't tested, and nor was the harmonic approximation.", "lab_check": "We know of no measured barrier or rate that is surely this defect's, so these values are unchecked.", "cell": {"atoms": "In18 Zn54 O81", "side_Å": 12.4, "film's_density_g/cm³": 6.03}, "site": "cell 5, site 138, an O that was chosen at random, apart from its cell's others", "charges": [{"charge": "−2", "start": {"it_is": "an oxide ion", "its_anions": [{"atom": "O", "its_metals_(and_how_many_O_each_has)": "Zn at 2.08 Å (5 O), In at 2.11 Å (6 O), In at 2.12 Å (5 O), In at 2.17 Å (6 O)", "Bader_charge_e": -1.29}]}, "other_charges'_lowest_forms,_with_electrons_at_the_conduction_edge": {"0": {"away_Å": 1.8, "over_this_start,_with_that_move_but_no_barrier_eV": {"r²SCAN": 1.03, "HSE06": 1.23, "DD-PBE0": 1.87, "HISS": 2.2, "HSE06, relaxed": 1.28}}, "−1": {"away_Å": 3.3, "over_this_start,_with_that_move_but_no_barrier_eV": {"r²SCAN": 0.82, "HSE06": 1.05, "DD-PBE0": 1.38, "HISS": 1.66, "HSE06, relaxed": 1.08}}}, "search": "22 relaxations at neighbouring places, 18 NEBs and 18 saddles, some of which may be the same", "hops": [{"hop": "the spare oxide ion moves on", "the_spare's_place_moves,_whichever_O_takes_it,_by_Å": 6.58, "saddles_on_the_way": 2, "film's_change": {"furthest_move": "O by 2.35 Å", "move_over_0.5_Å": "11 O, 2 In and 6 Zn", "bonds_broken": "5 In–O and 11 Zn–O", "bonds_made": "4 In–O and 12 Zn–O"}, "saddle": {"its_unstable_mode_moves_most": "O", "moving_O's_metals": "Zn at 1.88 Å (4 O), Zn at 1.89 Å (5 O), Zn at 1.90 Å (4 O), Zn at 2.43 Å (5 O)", "atoms_within_3.5_Å_of_the_moving_O_xyz": "O 0.00 0.00 0.00; Zn 1.34 0.09 1.32; Zn 0.55 0.20 -1.80; Zn -1.89 0.16 0.05; Zn -0.09 2.42 -0.19; O -1.48 1.43 -1.51; Zn 0.95 -2.33 -0.91; O 2.33 -1.33 0.37; O 1.78 1.99 1.03; O 0.23 0.22 2.94; O -2.53 -1.37 -0.94; O 0.13 -1.60 -2.59; O 2.53 0.83 -1.72; O -2.65 0.82 1.70; Zn -1.12 1.68 2.61", "imaginary_wavenumber_cm⁻¹": 164}, "end": {"it_is": "an oxide ion", "its_anions": [{"atom": "O", "its_metals_(and_how_many_O_each_has)": "Zn at 1.90 Å (4 O), Zn at 1.94 Å (4 O), Zn at 1.99 Å (5 O), Zn at 2.00 Å (5 O)", "Bader_charge_e": -1.28}]}, "end_over_the_start_eV": {"r²SCAN": 0.37, "HSE06": 0.3, "DD-PBE0": 0.31, "HISS": 0.43, "HSE06, relaxed": 0.29}, "barrier_eV": {"r²SCAN": 1.49, "HSE06": 1.38, "DD-PBE0": 1.4, "HISS": 1.55, "HSE06, relaxed": 1.39}, "barrier's_range_across_methods": {"eV": 0.16, "percent_of_their_mean": 11}, "zero-point_change_eV": -0.06, "rates": {"100 °C": {"prefactor_THz": 1100.0, "log10_of_the_rate_per_second": {"r²SCAN": -5.1, "HSE06": -3.6, "DD-PBE0": -3.9, "HISS": -5.8, "HSE06, relaxed": -3.7}, "range_in_decades": 2.2}, "250 °C": {"prefactor_THz": 1000.0, "log10_of_the_rate_per_second": {"r²SCAN": 0.6, "HSE06": 1.7, "DD-PBE0": 1.5, "HISS": 0.1, "HSE06, relaxed": 1.7}, "range_in_decades": 1.6}, "400 °C": {"prefactor_THz": 990.0, "log10_of_the_rate_per_second": {"r²SCAN": 3.8, "HSE06": 4.6, "DD-PBE0": 4.5, "HISS": 3.4, "HSE06, relaxed": 4.6}, "range_in_decades": 1.2}}, "notes": ["At the end, in r²SCAN, the highest filled level lies over the conduction edge or within 0.3 eV of it, so in a larger cell the band may take its electrons.", "Much of the cell rearranges on the way, so its barrier and prefactor may depend strongly on the cell's size."]}, {"hop": "the spare oxide ion moves on", "the_spare's_place_moves,_whichever_O_takes_it,_by_Å": 3.57, "saddles_on_the_way": 1, "film's_change": {"furthest_move": "O by 2.17 Å", "move_over_0.5_Å": "6 O and 2 Zn", "bonds_broken": "3 In–O and 4 Zn–O", "bonds_made": "1 In–O and 2 Zn–O"}, "saddle": {"its_unstable_mode_moves_most": "O", "moving_O's_metals": "Zn at 1.91 Å (4 O), In at 2.08 Å (6 O), In at 2.47 Å (7 O)", "atoms_within_3.5_Å_of_the_moving_O_xyz": "O 0.00 0.00 0.00; Zn -0.05 -1.24 1.45; In 0.90 1.87 0.13; In -1.22 -1.62 -1.41; O 0.16 -0.19 -2.69; O -1.43 -2.30 0.57; O 0.98 1.53 2.24; In -2.61 1.46 -0.12; O -1.01 2.82 -0.36; O -2.60 -0.02 -1.63; In 1.67 -1.57 -2.15; O 1.96 -1.48 2.05; O 0.40 -2.97 -1.18; In 3.23 -0.37 0.85; O 3.07 1.59 0.29", "imaginary_wavenumber_cm⁻¹": 123}, "end": {"it_is": "an oxide ion", "its_anions": [{"atom": "O", "its_metals_(and_how_many_O_each_has)": "Zn at 1.86 Å (4 O), Zn at 1.94 Å (4 O), In at 2.10 Å (6 O), Zn at 2.43 Å (5 O)", "Bader_charge_e": -1.26}]}, "end_over_the_start_eV": {"r²SCAN": 1.08, "HSE06": 1.08, "DD-PBE0": 1.08, "HISS": 1.07, "HSE06, relaxed": 1.08}, "barrier_eV": {"r²SCAN": 1.54, "HSE06": 1.55, "DD-PBE0": 1.55, "HISS": 1.52, "HSE06, relaxed": 1.55}, "barrier's_range_across_methods": {"eV": 0.03, "percent_of_their_mean": 2}, "zero-point_change_eV": 0.03, "rates": {"100 °C": {"prefactor_THz": 84.0, "log10_of_the_rate_per_second": {"r²SCAN": -6.8, "HSE06": -7.0, "DD-PBE0": -7.0, "HISS": -6.6, "HSE06, relaxed": -7.0}, "range_in_decades": 0.5}, "250 °C": {"prefactor_THz": 110.0, "log10_of_the_rate_per_second": {"r²SCAN": -0.8, "HSE06": -0.9, "DD-PBE0": -0.9, "HISS": -0.6, "HSE06, relaxed": -0.8}, "range_in_decades": 0.3}, "400 °C": {"prefactor_THz": 130.0, "log10_of_the_rate_per_second": {"r²SCAN": 2.6, "HSE06": 2.5, "DD-PBE0": 2.5, "HISS": 2.7, "HSE06, relaxed": 2.5}, "range_in_decades": 0.3}}}], "barriers_of_the_other_hops_that_were_found,_in_r²SCAN_at_the_lower_cutoff_eV": [1.53, 1.7, 1.79], "notes": ["In r²SCAN, HSE06, DD-PBE0 and relaxed HSE06, another charge's lowest form lies under the top of every hop that was found, so it may sooner change its charge. Doing so in place may take more."]}, {"charge": "0", "start": {"it_is": "a peroxide ion", "bonds": ["O–O at 1.488 Å"], "its_anions": [{"atom": "O", "its_metals_(and_how_many_O_each_has)": "Zn at 1.94 Å (4 O), In at 2.17 Å (5 O)", "Bader_charge_e": -0.68}, {"atom": "O", "its_metals_(and_how_many_O_each_has)": "Zn at 1.98 Å (4 O), In at 2.24 Å (6 O), In at 2.63 Å (6 O)", "Bader_charge_e": -0.74}]}, "other_charges'_lowest_forms,_with_electrons_at_the_conduction_edge": {"−1": {"away_Å": 1.8, "over_this_start,_with_that_move_but_no_barrier_eV": {"r²SCAN": -0.22, "HSE06": -0.18, "DD-PBE0": -0.5, "HISS": -0.55, "HSE06, relaxed": -0.2}}, "−2": {"away_Å": 1.8, "over_this_start,_with_that_move_but_no_barrier_eV": {"r²SCAN": -1.03, "HSE06": -1.23, "DD-PBE0": -1.87, "HISS": -2.2, "HSE06, relaxed": -1.28}}}, "search": "36 relaxations at neighbouring places, 24 NEBs and 24 saddles, some of which may be the same", "hops": [{"hop": "the O–O bond passes to another pair of O", "saddles_on_the_way": 1, "film's_change": {"furthest_move": "O by 1.59 Å", "move_over_0.5_Å": "1 O", "bonds_made": "1 Zn–O"}, "saddle": {"its_unstable_mode_moves_most": "O", "bonds": ["O–O at 2.029 Å", "O–O at 1.932 Å"], "its_anions": [{"atom": "O", "its_metals_(and_how_many_O_each_has)": "Zn at 1.91 Å (4 O), In at 2.16 Å (6 O)", "Bader_charge_e": -0.7}, {"atom": "O", "its_metals_(and_how_many_O_each_has)": "Zn at 1.90 Å (4 O), Zn at 1.99 Å (4 O), Zn at 2.02 Å (4 O)", "Bader_charge_e": -1.06}, {"atom": "O", "its_metals_(and_how_many_O_each_has)": "Zn at 2.00 Å (5 O), In at 2.21 Å (6 O), In at 2.34 Å (6 O)", "Bader_charge_e": -1.01}], "moving_O's_metals": "Zn at 1.91 Å (4 O), In at 2.16 Å (6 O)", "atoms_within_3.5_Å_of_the_moving_O_xyz": "O 0.00 0.00 0.00; Zn -1.63 0.06 0.99; O -1.11 -0.76 -1.39; O 1.13 1.29 1.08; In 0.99 0.10 -1.92; Zn 1.81 -1.75 0.77; Zn -0.39 2.56 0.73; O 2.24 -1.32 -1.06; O -2.07 1.91 -0.22; O 1.12 -1.40 2.52; O -0.15 1.64 -2.70; Zn 1.57 0.53 2.76; In -2.13 1.01 -2.22; O -1.93 1.15 2.54; O -3.06 -1.18 0.91; Zn 2.50 2.36 0.08; Zn -2.75 -1.85 -1.01", "imaginary_wavenumber_cm⁻¹": 314}, "end": {"it_is": "a peroxide ion", "bonds": ["O–O at 1.489 Å"], "its_anions": [{"atom": "O", "its_metals_(and_how_many_O_each_has)": "Zn at 1.96 Å (4 O), Zn at 2.11 Å (4 O), Zn at 2.15 Å (4 O)", "Bader_charge_e": -0.72}, {"atom": "O", "its_metals_(and_how_many_O_each_has)": "Zn at 2.02 Å (5 O), In at 2.23 Å (6 O)", "Bader_charge_e": -0.7}]}, "end_over_the_start_eV": {"r²SCAN": -0.17, "HSE06": -0.18, "DD-PBE0": -0.18, "HISS": -0.17, "HSE06, relaxed": -0.18}, "barrier_eV": {"r²SCAN": 0.7, "HSE06": 1.13, "DD-PBE0": 1.16, "HISS": 1.47, "HSE06, relaxed": 1.13}, "barrier's_range_across_methods": {"eV": 0.77, "percent_of_their_mean": 69}, "zero-point_change_eV": -0.04, "rates": {"100 °C": {"prefactor_THz": 3.9, "log10_of_the_rate_per_second": {"r²SCAN": 3.2, "HSE06": -2.7, "DD-PBE0": -3.0, "HISS": -7.3, "HSE06, relaxed": -2.6}, "range_in_decades": 10.4}, "250 °C": {"prefactor_THz": 3.2, "log10_of_the_rate_per_second": {"r²SCAN": 5.8, "HSE06": 1.6, "DD-PBE0": 1.4, "HISS": -1.7, "HSE06, relaxed": 1.7}, "range_in_decades": 7.4}, "400 °C": {"prefactor_THz": 2.9, "log10_of_the_rate_per_second": {"r²SCAN": 7.2, "HSE06": 4.0, "DD-PBE0": 3.8, "HISS": 1.5, "HSE06, relaxed": 4.0}, "range_in_decades": 5.8}}}], "barriers_of_the_other_hops_that_were_found,_in_r²SCAN_at_the_lower_cutoff_eV": [1.12, 1.16, 1.31, 1.63, 1.64, 1.84], "notes": ["r²SCAN's search also met a minimum 0.36 eV under the start, with the defect 3.2 Å away and 3 of the atoms moved by over 0.5 Å.", "In r²SCAN, HSE06, DD-PBE0, HISS and relaxed HSE06, another charge's lowest form lies under the top of every hop that was found, so it may sooner change its charge in a film that has free electrons. Doing so in place may take more."]}], "note_on_the_runs": "A run of rough relaxations has up to four, with the time of all and the steps of the longest.", "run_times": ["rough r²SCAN relaxations of a search, in our DFT code, 15 runs (154 atoms): 214 to 1,994 s each on 4 vCPUs (AMD EPYC, Intel Xeon).", "rough r²SCAN bands, with their saddles and descents, in our DFT code, 42 runs (154 atoms): 222 to 7,606 s each on 4 vCPUs (AMD EPYC, Intel Xeon).", "r²SCAN saddle search and single point, in our DFT code, 3 runs (154 atoms): 158 to 267 s each on 8 vCPUs (AMD EPYC, Intel Xeon).", "single points in HSE06, DD-PBE0, HISS, with the search for lower states, in our DFT code, 6 runs (154 atoms): 35 to 45 s each on one H100.", "HSE06 saddle search and single point, in our DFT code, 3 runs (154 atoms): 23 to 28 s each on one H100.", "r²SCAN relaxation and single point, in our DFT code, 3 runs (154 atoms): 195 to 260 s each on 8 vCPUs (AMD EPYC, Intel Xeon).", "HSE06 relaxation and single point, in our DFT code, 3 runs (154 atoms): 20 to 25 s each on one H100.", "the whole cell's rough r²SCAN force constants, by finite differences, in our DFT code, 6 runs (154 atoms): 142 to 161 s each on one H100.", "single points in r²SCAN, HSE06, DD-PBE0, HISS, with the search for lower states, in our DFT code, 2 runs (154 atoms): 36 to 40 s each on one H100."]}